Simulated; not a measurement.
{"material": "Fd-3m ZnCr₂O₄(110) on Pbam Bi₂Al₄O₉(100)", "family": "junctions of semiconductors and insulators", "design": {"substrate": "Bi2Al4O9", "film": "ZnCr2O4", "fit": 1}, "method": "One abrupt interface between two stoichiometric slabs in vacuum, at 0 K, with the film strained to the substrate. Indices are on the axes of each space group's standard setting. Each crystal was relaxed beforehand in r²SCAN+rVV10 in VASP. The learned potential PET-MAD ranked its faces and endings, and with D3 chose the arrangement, and but for magnetic metals and some other magnets set the film's thinning and inner displacements and each slab's far face, which DFT holds as they are. r²SCAN+rVV10 in our DFT code (PAW, 480 eV, dipole correction) relaxed up to 6 Å on each side of the interface, and the same atoms of each slab alone, for up to three pairs of endings. The values are those of the pair with the highest work of separation less the cost of its two cuts, which is the potential's less what the bare slabs gain in DFT. Band edges are those of the unstrained bulk crystals in HSE06, plus any spin–orbit shift from r²SCAN in VASP, lined up by the atoms' potentials in each slab's middle, and followed to the interface along any field there.", "check_against_measurements": {"summary": "The valence offsets were compared with published measurements on 103 pairs, whatever face was measured, and the conduction offsets on 40, many of them derived from measured gaps. They were 0.91 and 0.93 eV off (root mean square). Half of the valence offsets were within 0.38 eV, but 19 missed by over 1 eV, and the worst by 3.9 eV. Sorted afterwards, those with a face that is said to be made neutral by a partly filled plane, or with a warning of a field, did no better than predicting no change, and those with a gap of over 6 eV were about 1.2 eV off. The work and the dipole are unchecked. About a fifth of the library was added after this comparison: most of its magnets, ordered alloys and semimetals, every crystal of over 24 atoms, and those with Pr, Nd or a noble gas.", "properties": {"valence offset": {"bar": "missed, with a mean error in a change of 0.92 eV, against a bar of 0.35 and 1.76 for predicting no change", "least_change_taken_as_resolved": "0.95 eV"}, "conduction offset": {"bar": "missed, with a mean error in a change of 0.70 eV, against a bar of 0.35 and 1.42 for predicting no change", "least_change_taken_as_resolved": "0.95 eV"}}}, "warnings": ["HSE06 can miss a magnet's gap by over 1 eV. It makes those of iron(III)'s and chromium(III)'s oxides too wide, and those of manganese(II)'s compounds too narrow.", "Only those faces of Bi₂Al₄O₉ that have small cells were tried, so it may have one of lower energy.", "Nothing tests how far the two crystals would react in time, or whether this interface could be grown. Other faces, endings or oxygen contents can give very different values."], "caution": "Some of these results are doubtful; see the notes after them.", "substrate": {"formula": "Bi2Al4O9", "space_group": "Pbam", "lattice_lengths_A": [7.695, 8.102, 5.677], "face": "(100)", "cells_in_the_ending": 1, "outer_planes_before_relaxing": "Bi, AlO₄ at 1.5 Å, Al₂O at 2.6 Å", "on_the_relaxed_bare_face": "each element's outermost atom lies at a depth of 0.0 Å for Bi, 1.2 Å for O and 2.1 Å for Al", "hse06_gap_eV": 3.86, "r2scan_rvv10_gap_without_spin_orbit_coupling_eV": 3.17, "spin_orbit_coupling_included": true, "bare_ionisation_energy_eV": 5.77, "bare_electron_affinity_eV": 1.91}, "film": {"formula": "ZnCr2O4", "space_group": "Fd-3m", "lattice_lengths_A": [8.343, 8.343, 8.243], "face": "(110)", "cells_in_the_ending": 1, "outer_planes_before_relaxing": "CrO₂, Zn₂Cr₂O₄ at 1.6 Å, Cr₂O₄ at 3.1 Å (the cut goes through a plane of Cr₂O₄, and leaves it partly filled, with CrO₂)", "on_the_relaxed_bare_face": "each element's outermost atom lies at a depth of 0.0 Å for O, 0.3 Å for Cr and 1.4 Å for Zn", "space_group_note": "The group is that without the spins. The cell was relaxed in a magnetic order of lower symmetry.", "note": "The lattice lengths are the unstrained crystal's, and the bare levels the strained film's.", "hse06_gap_eV": 4.26, "r2scan_rvv10_gap_without_spin_orbit_coupling_eV": 2.34, "spin_orbit_coupling_included": false, "bare_ionisation_energy_eV": 6.94, "bare_electron_affinity_eV": 2.69}, "fit": "1 cell of ZnCr₂O₄(110) on 1 of Bi₂Al₄O₉(100), with [1-10] along [001], in 46.0 Å² and 173 atoms; the film is strained by −1.7% and −3.8% in the plane and +2.1% along its normal", "values": {"valence_offset_eV": -0.82, "conduction_offset_eV": -0.42, "work_of_separation_J_per_m2": 1.06, "shortest_distance_across_A": 1.87, "interface_dipole_eV": 0.35, "alignment": "staggered (type II), with the lower conduction edge in ZnCr₂O₄ and the higher valence edge in Bi₂Al₄O₉"}, "standard_errors": {}, "definitions": {"valence_offset_eV": "The film's valence edge less the substrate's.", "conduction_offset_eV": "The film's conduction edge less the substrate's.", "work_of_separation_J_per_m2": "The energy to part the interface into two relaxed slabs, with the film still strained.", "shortest_distance_across_A": "The shortest distance between an atom of the substrate and one of the film.", "interface_dipole_eV": "How far joining raises the film's levels against the substrate's, from where a common vacuum level puts them."}, "search": ["the learned potential PET-MAD, with D3's dispersion, relaxed 32 placings, and has a work of separation of 1.37 J/m² for this one", "Bi₂Al₄O₉ ends, before relaxing and in one cell of its face, in Bi, AlO₄ at 1.5 Å, Al₂O at 2.6 Å", "ZnCr₂O₄ ends, before relaxing and in one cell of its face, in CrO₂, Zn₂Cr₂O₄ at 1.6 Å, Cr₂O₄ at 3.1 Å (the cut goes through a plane of Cr₂O₄, and leaves it partly filled, with CrO₂)", "the potential has no spin, and was given Ga in place of Cr"], "other_endings": [], "bonding": "shortest distance across 1.87 Å (Cr–O, the film's atom first); contacts within 1.17 times their covalent radii and 0.7 Å of both atoms' shortest: Cr–O 2.2 per nm² at 1.87 Å, O–Al 2.2 per nm² at 1.89 Å, Zn–Bi 2.2 per nm² at 2.87 Å", "magnetism": ["bulk ZnCr₂O₄ is antiferromagnetic, with 2.8 µB on Cr, which came lowest from 2 collinear starts in VASP's r²SCAN before it was relaxed, by 16 meV for each magnetic atom; longer and non-collinear orders weren't tried, and the real crystal's may differ", "in our DFT code's spheres, which differ from VASP's, its magnetic atoms nearest the interface have 2.2 µB on Cr, against 2.1 µB on Cr at the bare face; inside the slab they have 2.3 µB on Cr", "ZnCr₂O₄'s cells are counted as magnetic ones, and its slab's moments needn't cancel", "ZnCr₂O₄'s edges leave out spin–orbit coupling", "with spins started as in the bulk, the joined cell has 0.0 µB, and its parts 0.0"], "moments_of_the_structures_atoms_bohr_magnetons": [-0.0, 0.0, -0.0, 0.0, 0.0, 0.0, 0.0, 0.0, -0.0, -0.0, 0.0, 0.0, 0.0, -0.0, 0.0, 0.0, 0.0, -0.0, 0.0, -0.0, -0.0, -0.0, 0.0, 0.0, -0.0, -0.0, 0.0, -0.0, -0.0, -0.0, 0.0, 0.0, -0.0, -0.0, 0.0, 0.0, 0.0, -0.0, -0.0, -0.0, -0.0, -0.0, 0.0, 0.0, -0.0, -0.0, 0.0, 0.0, -0.0, -0.0, -0.0, 0.0, -0.0, -0.0, 0.0, 0.0, -0.0, 0.0, 0.0, -0.0, -0.0, -0.0, 0.0, 0.0, -0.0, 0.0, -0.0, -0.0, -0.0, -0.0, -0.0, -0.04, 0.0, 0.0, -0.0, 0.03, -2.11, 0.03, 0.0, -0.0, 2.17, 2.17, 0.02, 0.0, 0.0, 0.02, -0.01, 0.02, -2.29, -2.32, 0.01, 0.0, 0.0, 0.0, 2.33, 2.33, -0.01, 0.01, 0.01, -0.01, 0.0, 0.01, -2.34, -2.34, 0.01, 0.01, 0.0, 0.0, 2.34, 2.34, 0.0, 0.0, 0.0, 0.0, 0.01, 0.01, -2.34, -2.34, 0.01, 0.01, 0.0, 0.0, 2.34, 2.34, 0.0, 0.0, 0.0, 0.0, 0.01, 0.01, -2.34, -2.34, 0.01, 0.01, 0.0, 0.0, 2.34, 2.34, 0.0, 0.0, 0.0, 0.0, 0.01, 0.01, -2.33, -2.34, 0.01, 0.02, 0.0, 0.0, 2.3, 2.33, -0.01, -0.0, -0.0, 0.01, 0.01, 0.02, -2.32, -2.29, 0.01, 0.0, 0.0, -0.0, 2.06, 2.36, 0.02, 0.01, -0.02, 0.03, 0.01, -2.25, 0.0], "structure": {"cell_A": [[5.677, 0.0, 0.0], [0.0, 8.102, 0.0], [0.0, 0.0, 56.0]], "symbols": "Bi Al O O O O Al Al O O O O O Al Bi Bi Al O O O O Al Al O O O O O Al Bi Bi Al O O O O Al Al O O O O O Al Bi Bi Al O O O O Al Al O O O O O Al Bi Bi Al O O O O Al Al O O O O O Al Bi O Cr O Zn Zn Cr Cr O O O O O O Cr Cr O O Zn Zn Cr Cr O O O O O O Cr Cr O O Zn Zn Cr Cr O O O O O O Cr Cr O O Zn Zn Cr Cr O O O O O O Cr Cr O O Zn Zn Cr Cr O O O O O O Cr Cr O O Zn Zn Cr Cr O O O O O O Cr Cr O O Zn Zn Cr Cr O O O O O Cr O", "substrate_atoms": 75, "positions_from_the_learned_potential_A": [[0.0, 1.06, 7.0], [2.84, 2.26, 9.09], [0.0, 7.5, 8.21], [2.84, 7.45, 8.41], [1.37, 1.79, 8.32], [4.3, 1.78, 8.33], [4.24, 7.83, 9.37], [1.44, 7.83, 9.38], [2.84, 3.84, 9.72], [4.23, 6.4, 10.52], [1.45, 6.4, 10.52], [2.83, 0.95, 10.42], [5.68, 0.48, 10.45], [2.84, 5.3, 10.64], [5.68, 2.69, 10.77], [5.68, 6.75, 12.04], [2.84, 1.32, 12.19], [0.0, 4.59, 12.23], [2.84, 4.76, 12.31], [4.27, 2.36, 12.36], [1.41, 2.36, 12.37], [1.48, 4.05, 13.33], [4.2, 4.05, 13.33], [2.84, 0.0, 13.33], [1.42, 5.72, 14.3], [4.26, 5.72, 14.3], [2.84, 3.34, 14.39], [0.0, 3.5, 14.43], [2.84, 6.79, 14.47], [0.0, 1.34, 14.61], [0.0, 5.39, 15.89], [2.84, 2.74, 16.03], [0.0, 7.55, 16.08], [2.84, 7.4, 16.12], [1.42, 1.67, 16.2], [4.26, 1.67, 16.2], [4.2, 0.0, 17.18], [1.48, 0.0, 17.18], [2.84, 4.05, 17.18], [4.26, 6.43, 18.15], [1.42, 6.43, 18.15], [2.84, 0.71, 18.24], [0.0, 0.55, 18.28], [2.84, 5.36, 18.32], [0.0, 2.71, 18.46], [0.0, 6.76, 19.74], [2.84, 1.31, 19.88], [0.0, 4.61, 19.92], [2.84, 4.76, 19.97], [4.26, 2.38, 20.05], [1.42, 2.38, 20.05], [1.48, 4.05, 21.03], [4.2, 4.05, 21.03], [2.84, 0.0, 21.03], [1.43, 5.73, 22.03], [4.26, 5.71, 22.01], [2.83, 3.32, 22.03], [0.01, 3.48, 22.09], [2.85, 6.8, 22.22], [0.01, 1.32, 22.26], [0.0, 5.33, 23.63], [2.79, 2.71, 23.67], [5.66, 7.51, 23.8], [2.89, 7.41, 23.89], [1.43, 1.58, 23.79], [4.26, 1.72, 23.79], [4.23, 0.22, 24.78], [1.44, 0.03, 24.88], [2.66, 4.03, 24.75], [4.28, 5.9, 26.14], [1.49, 6.34, 25.9], [2.81, 0.84, 25.91], [5.61, 0.47, 25.98], [2.73, 5.08, 26.09], [5.63, 6.92, 27.32], [2.73, 0.07, 49.0], [2.73, 1.75, 48.53], [2.73, 3.63, 48.57], [2.73, 6.95, 47.55], [5.56, 0.88, 46.94], [4.04, 3.95, 47.14], [1.41, 3.95, 47.14], [1.24, 5.77, 47.18], [1.38, 1.97, 47.18], [4.08, 1.97, 47.17], [4.21, 5.77, 47.18], [2.72, 3.71, 45.75], [5.57, 3.89, 45.95], [5.57, 5.89, 45.84], [2.73, 1.79, 45.64], [2.73, 7.98, 45.59], [5.56, 7.79, 45.54], [5.56, 2.91, 44.22], [2.72, 4.84, 44.16], [1.32, 7.84, 44.2], [4.13, 7.84, 44.2], [4.04, 1.72, 44.19], [4.29, 5.92, 44.21], [1.16, 5.92, 44.21], [1.41, 1.72, 44.19], [5.56, 7.77, 42.83], [2.73, 7.97, 42.83], [2.73, 1.8, 42.7], [5.56, 5.85, 42.7], [5.56, 3.92, 42.57], [2.73, 3.72, 42.57], [2.73, 6.92, 41.2], [5.56, 0.73, 41.19], [4.14, 3.82, 41.2], [1.31, 3.82, 41.2], [1.19, 5.76, 41.2], [1.42, 1.89, 41.2], [4.03, 1.89, 41.2], [4.26, 5.76, 41.2], [2.73, 3.72, 39.82], [5.56, 3.92, 39.82], [5.56, 5.85, 39.69], [2.73, 1.8, 39.69], [2.73, 7.97, 39.56], [5.56, 7.77, 39.56], [5.56, 2.87, 38.19], [2.72, 4.78, 38.18], [1.31, 7.87, 38.19], [4.14, 7.87, 38.19], [4.03, 1.7, 38.19], [4.26, 5.94, 38.19], [1.19, 5.94, 38.19], [1.42, 1.71, 38.19], [5.56, 7.77, 36.81], [2.73, 7.97, 36.81], [2.73, 1.8, 36.68], [5.56, 5.85, 36.68], [5.56, 3.92, 36.55], [2.73, 3.72, 36.55], [2.73, 6.92, 35.18], [5.56, 0.73, 35.17], [4.14, 3.82, 35.18], [1.31, 3.82, 35.18], [1.19, 5.76, 35.18], [1.42, 1.89, 35.18], [4.03, 1.89, 35.18], [4.26, 5.76, 35.18], [2.73, 3.72, 33.8], [5.56, 3.92, 33.8], [5.56, 5.85, 33.67], [2.73, 1.8, 33.67], [2.73, 7.97, 33.54], [5.56, 7.77, 33.54], [5.53, 2.93, 32.15], [2.76, 4.76, 32.15], [1.3, 7.86, 32.21], [4.16, 7.87, 32.16], [4.01, 1.73, 32.11], [4.31, 5.91, 32.12], [1.2, 5.9, 32.18], [1.38, 1.75, 32.19], [5.59, 7.86, 30.8], [2.7, 7.97, 30.89], [2.6, 1.76, 30.73], [5.65, 5.85, 30.62], [5.65, 3.79, 30.38], [2.85, 3.63, 30.47], [2.81, 6.91, 29.24], [5.48, 1.01, 29.23], [4.11, 3.97, 29.05], [1.42, 3.84, 29.12], [1.35, 5.72, 29.33], [1.68, 1.83, 29.0], [4.68, 2.51, 28.18], [4.35, 5.74, 29.24], [2.56, 3.97, 27.62], [3.12, 1.63, 27.5], [3.84, 0.16, 28.41]], "relaxed_positions_A": [[0.0, 1.06, 7.0], [2.84, 2.26, 9.09], [0.0, 7.5, 8.21], [2.84, 7.45, 8.41], [1.37, 1.79, 8.32], [4.3, 1.78, 8.33], [4.24, 7.83, 9.37], [1.44, 7.83, 9.38], [2.84, 3.84, 9.72], [4.23, 6.4, 10.52], [1.45, 6.4, 10.52], [2.83, 0.95, 10.42], [5.68, 0.48, 10.45], [2.84, 5.3, 10.64], [5.68, 2.69, 10.77], [5.68, 6.75, 12.04], [2.84, 1.32, 12.19], [0.0, 4.59, 12.23], [2.84, 4.76, 12.31], [4.27, 2.36, 12.36], [1.41, 2.36, 12.37], [1.48, 4.05, 13.33], [4.2, 4.05, 13.33], [2.84, 0.0, 13.33], [1.42, 5.72, 14.3], [4.26, 5.72, 14.3], [2.84, 3.34, 14.39], [0.0, 3.5, 14.43], [2.84, 6.79, 14.47], [0.0, 1.34, 14.61], [0.0, 5.39, 15.89], [2.84, 2.74, 16.03], [0.0, 7.55, 16.08], [2.84, 7.4, 16.12], [1.42, 1.67, 16.2], [4.26, 1.67, 16.2], [4.2, 0.0, 17.18], [1.48, 0.0, 17.18], [2.84, 4.05, 17.18], [4.26, 6.43, 18.15], [1.42, 6.43, 18.15], [2.84, 0.71, 18.24], [0.0, 0.55, 18.28], [2.84, 5.36, 18.32], [0.0, 2.71, 18.46], [0.0, 6.76, 19.74], [2.84, 1.31, 19.88], [0.0, 4.61, 19.92], [2.84, 4.76, 19.97], [4.26, 2.38, 20.05], [1.42, 2.38, 20.05], [1.48, 4.05, 21.03], [4.2, 4.05, 21.03], [2.84, 0.0, 21.03], [1.42, 5.72, 22.04], [4.25, 5.71, 22.03], [2.83, 3.34, 22.05], [0.0, 3.48, 22.11], [2.84, 6.8, 22.22], [-0.01, 1.33, 22.26], [-0.01, 5.32, 23.62], [2.78, 2.7, 23.67], [5.65, 7.5, 23.82], [2.86, 7.38, 23.91], [1.41, 1.59, 23.81], [4.23, 1.69, 23.81], [4.2, 0.18, 24.8], [1.43, 0.05, 24.88], [2.69, 3.99, 24.8], [4.27, 5.96, 26.13], [1.49, 6.3, 26.0], [2.78, 0.77, 25.97], [5.59, 0.47, 26.0], [2.76, 5.06, 26.11], [5.63, 6.91, 27.32], [2.76, 0.12, 48.94], [2.75, 1.79, 48.48], [2.75, 3.67, 48.51], [2.75, 6.99, 47.5], [5.59, 0.92, 46.88], [4.06, 3.99, 47.08], [1.44, 3.99, 47.08], [1.26, 5.81, 47.13], [1.4, 2.01, 47.12], [4.1, 2.01, 47.11], [4.24, 5.81, 47.12], [2.75, 3.75, 45.69], [5.59, 3.93, 45.89], [5.59, 5.93, 45.78], [2.75, 1.84, 45.58], [2.75, 8.03, 45.53], [5.59, 7.83, 45.48], [5.59, 2.96, 44.16], [2.75, 4.88, 44.1], [1.35, 7.89, 44.14], [4.15, 7.89, 44.14], [4.07, 1.76, 44.13], [4.32, 5.96, 44.16], [1.18, 5.96, 44.16], [1.43, 1.76, 44.13], [5.59, 7.82, 42.78], [2.75, 8.01, 42.78], [2.75, 1.84, 42.64], [5.59, 5.89, 42.64], [5.59, 3.96, 42.51], [2.75, 3.76, 42.51], [2.75, 6.96, 41.14], [5.59, 0.77, 41.14], [4.17, 3.86, 41.14], [1.33, 3.86, 41.14], [1.21, 5.8, 41.14], [1.45, 1.93, 41.14], [4.05, 1.93, 41.14], [4.28, 5.8, 41.14], [2.75, 3.77, 39.77], [5.59, 3.96, 39.76], [5.59, 5.89, 39.63], [2.75, 1.84, 39.63], [2.75, 8.02, 39.5], [5.59, 7.82, 39.5], [5.59, 2.91, 38.13], [2.75, 4.82, 38.13], [1.33, 7.92, 38.13], [4.17, 7.91, 38.13], [4.05, 1.75, 38.13], [4.28, 5.98, 38.13], [1.21, 5.98, 38.13], [1.45, 1.75, 38.13], [5.59, 7.82, 36.76], [2.75, 8.01, 36.76], [2.75, 1.84, 36.62], [5.59, 5.89, 36.62], [5.59, 3.96, 36.49], [2.75, 3.76, 36.49], [2.75, 6.96, 35.12], [5.59, 0.77, 35.12], [4.17, 3.86, 35.12], [1.33, 3.86, 35.12], [1.21, 5.8, 35.12], [1.45, 1.93, 35.12], [4.05, 1.93, 35.12], [4.28, 5.8, 35.12], [2.75, 3.77, 33.75], [5.59, 3.96, 33.74], [5.59, 5.89, 33.61], [2.75, 1.84, 33.61], [2.75, 8.02, 33.48], [5.59, 7.82, 33.48], [5.58, 2.93, 32.11], [2.75, 4.8, 32.08], [1.32, 7.91, 32.13], [4.17, 7.9, 32.12], [4.04, 1.77, 32.08], [4.31, 5.93, 32.12], [1.21, 5.94, 32.14], [1.49, 1.8, 32.05], [5.6, 7.9, 30.75], [2.72, 7.95, 30.84], [2.75, 1.76, 30.57], [5.62, 5.89, 30.6], [5.58, 3.89, 30.42], [2.72, 3.74, 30.39], [2.75, 6.96, 29.14], [5.58, 1.01, 29.14], [4.11, 3.96, 29.09], [1.32, 3.81, 29.05], [1.28, 5.73, 29.21], [1.7, 1.83, 28.92], [4.93, 2.65, 28.15], [4.25, 5.79, 29.27], [2.68, 3.96, 27.63], [3.18, 1.8, 27.48], [3.81, 0.37, 28.5]], "largest_force_eV_per_A": 0.077}, "notes_on_the_results": {"warnings": ["Alone, the slab of ZnCr₂O₄ has states deep in its gap, as a face that isn't fully reconstructed does. Its bare levels, the dipole and the work may therefore be far from a real surface's, and so may the line-up where the crystals hardly bond.", "The joined cell has rearranged, moving an atom of O in ZnCr₂O₄ by 1.6 Å, and another search could end elsewhere."]}, "run_times": ["structure search with the learned potential PET-MAD and D3 (173 atoms): 610 s on 16 vCPUs (AMD EPYC).", "r²SCAN+rVV10 potentials and edges of a bulk crystal in our DFT code, 2 runs (14 to 30 atoms): 7 to 23 s each on 16 vCPUs (AMD EPYC).", "HSE06 band edges of a bulk crystal in our DFT code (30 atoms): 16 s on 60 vCPUs (AMD EPYC).", "HSE06 band edges of a bulk crystal in our DFT code (14 atoms): 87 s on 16 vCPUs (AMD EPYC).", "r²SCAN+rVV10 relaxation of a slab in our DFT code, 4 runs (75 to 173 atoms): 60 to 4,311 s each on 16 vCPUs (AMD EPYC, Intel Xeon).", "r²SCAN+rVV10 single point of a slab in our DFT code (173 atoms): 315 s on 60 vCPUs (AMD EPYC).", "r²SCAN+rVV10 single point of a slab in our DFT code, 2 runs (75 to 98 atoms): 45 to 158 s each on 16 vCPUs (AMD EPYC)."]}